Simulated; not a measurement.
{"series": "Thermal ALD from Ni(PF3)4 and Si3H8", "what_changes": "the film or its face", "about": "These values are gathered from the members' own records, and the series may have further members that aren't given here. A pair of members is compared in the methods that have both. The methods disagree on it if two put it in opposite orders, each by more than any stated margin, and it's otherwise too close to tell if one is within that margin. Signs are counted likewise. A percentage is null where the mean size is within the margin. Agreement between methods doesn't show that they're right.", "quantities": [{"quantity": "the width of the film's window of self-limited growth up to 400 °C, in K (25 for each temperature in it)", "methods_and_checks": ["Our own mean-field simulations of thermal ALD on one face of the film, every 25 °C from 50 to 650 °C, with rate constants from plane-wave DFT: rev-vdW-DF2's structures and vibrations, and each functional's single points. Doses are 10 Pa of the precursor for 2 s and 100 Pa of each co-reactant for 10 s. optB88-vdW is close kin to rev-vdW-DF2, and RPBE has no dispersion, which can give a molecule a false barrier to landing. The model has only the film's own surface and buries free carbon only where a quantity says so, so it can miss the decomposition that ends a real window. It assumes that by-products never return, so that an uphill cycle can run, that a dose of Si or B limits itself, and that just one layer of a compound film can react in a cycle, and mixes freely. It also assumes that H and a co-reactant's own species don't crowd the precursor's, though in DFT's layers they do. Many windows rest on that, so a note gives rev-vdW-DF2's value with shared crowding where it differs. Each cycle has its own list of steps, whose choice can change a carbon-bearing precursor's growth hundreds of times, and decide whether there is any. A full layer can jam, since a step's products need their whole size in it, which can give a false lack of growth. Growth can be very sensitive to those sizes: making one residue 7% smaller cut one cycle's a hundredfold, and giving fragments that differ only in H their own sizes, in place of one, moved some onsets by over 200 K, in several functionals alike. Growth counts as the film's where it's near its composition, the precursor doesn't go on depositing with its residues, and no one foreign solid stays favoured, with over one atom a nm² of its foreign elements on the face, through all the doses (in unlimited growth, the precursor's) of the last cycle, or of most of the last ones where they swing. One usually is after some dose, so a real film may be impure. Growth doesn't count as self-limited where a longer dose of the precursor, or of a co-reactant with Al or Zn, was found to raise the deposit steeply, to several layers. All four functionals put every checked deposition from a halide, a carbonyl or RuO4 too far uphill, by about half of its enthalpy's mean size, so a lack of growth, or etching, may be false even where they agree. This model missed our pass mark against published processes (70% of each outcome right, and temperatures within 50 K, better than guessing their median and 75% in order). So did an earlier version, whose cases guided its changes. It ran at its own doses, on flat faces, and is fitted to no case, but wasn't built blind to any. Growth counted, self-limited or not, at any temperature that the paper tried, unless one foreign solid stayed favoured. The figures are rev-vdW-DF2's. Its new cases are too few for a pass. Of 6 processes that grew the metal, it grew it in 3, but all of those are just old cases with one more dose. In 6 that grew an oxide or a nitride, it grew no metal, but nothing else either. For 7 precursors, its temperatures of decomposition were a mean 219 K from the published ones (42% of the absolute temperature; +162 K with its sign), or 120 K (23%; +40 K) if their carbon can become graphite, against 85 K for guessing their median. Many of the published ones are only upper bounds, and one is disputed. On the old cases, which are no test of the changes, it grew the metal in 19 of the 24 that did (RPBE in 4, and rev-vdW-DF2 in 2 if every adsorbate crowds every other), and wrongly in 3 of the 11 that didn't. It was off by 78 K (16%; +58 K) in 18 lowest reported temperatures of growth, against 47 K for guessing, and by 267 K (50%; +255 K) in 8 of decomposition, or 126 K (24%; +37 K) with graphite, against 86 K. Temperatures outside 50 to 650 °C count as those ends, and without graphite 9 of the 15 precursors didn't decompose below 650 °C. Most of the processes that grew the metal burn the ligands of Ru, Rh or Ir, and none confirms the model's growth from a chloride, or of a silicide or an aluminide. The model also missed our pass mark on published processes for Co, Cu, Ni, Pt, W and four nitrides, with no silicide or aluminide among them. They were listed beforehand, but the model was then changed after runs on closely related cycles, and a few weren't calculated. In rev-vdW-DF2 it grew the metal in 13 of 15 that did (7 if every adsorbate crowds every other, and 4 in RPBE), though two of those were only a Cu precursor's own decomposition. The count stayed at 13 until more of nitrogen's steps were added, which made it 14, but that came after these results had been seen, so the gain is no test. It grew the metal in just 2 of 12 more that had been set aside as poorer tests. It grew a conducting nitride in 2 of 10 that did, and only from 450 °C. Of 28 that gave an oxide, another nitride or nothing, it wrongly grew the conductor in 11 (4 with that crowding), and nothing in 14. With O₂ or O₃ as the only co-reactant, all 12 processes of Co, Cu, Ni and W really gave oxides, but it gave the metal in 7. It was off by a mean 122 K (23% of the absolute temperature; +89 K with its sign) in 11 lowest reported temperatures of growth, most of all on the nitrides, against 79 K for guessing their median. In 11 temperatures of decomposition, many only bounds and none on Cu or Ni, it was off by 264 K (51%; +264 K), or 135 K (26%; +84 K) with graphite, against 66 K. Those figures count as 650 °C the 2 that didn't grow below that, and the 7 that didn't decompose (1 with graphite)."], "members": [{"member": "NiSi(010)", "rev-vdW-DF2": 0.0, "r²SCAN+rVV10": 0.0, "optB88-vdW": 0.0, "RPBE": 0.0}, {"member": "NiSi(111)", "rev-vdW-DF2": 0.0, "r²SCAN+rVV10": 0.0, "optB88-vdW": 0.0, "RPBE": 0.0}, {"member": "NiSi₂(111)", "rev-vdW-DF2": 0.0, "r²SCAN+rVV10": 0.0, "optB88-vdW": 0.0, "RPBE": 0.0}, {"member": "δ-Ni₂Si(100)", "note": "Any metal from the precursor by itself grows at this compound face's rates, though it would soon cover the face, so such growth may be false. Growth counts as self-limited at 125 °C in optB88-vdW, though it's unlimited at a lower temperature. Only thresholds tell the two apart, so it may still rise in step with the dose. Near or below the simulated amounts of Si*, DFT's layers rebuild the face or react, so their saturation is unsure, and a real face may go on reacting.", "rev-vdW-DF2": 0.0, "r²SCAN+rVV10": 0.0, "optB88-vdW": 0.0, "RPBE": 0.0}], "agreement": {"margin": 25.0, "all methods but RPBE": {"on_each_member's_sign": {"agree": 0, "disagree": 0, "too_close_to_tell": 4}, "on_each_pair's_order": {"agree": 0, "disagree": 0, "too_close_to_tell": 6}}, "all methods": {"on_each_member's_sign": {"agree": 0, "disagree": 0, "too_close_to_tell": 4}, "on_each_pair's_order": {"agree": 0, "disagree": 0, "too_close_to_tell": 6}}, "r²SCAN+rVV10 against rev-vdW-DF2": {"on_each_member's_sign": {"agree": 0, "disagree": 0, "too_close_to_tell": 4}, "on_each_pair's_order": {"agree": 0, "disagree": 0, "too_close_to_tell": 6}, "mean_difference": 0.0, "mean_absolute_difference_as_percent_of_the_mean_size": null, "mean_absolute_difference_in_changes_between_members_as_percent_of_their_mean_size": null}, "optB88-vdW against rev-vdW-DF2": {"on_each_member's_sign": {"agree": 0, "disagree": 0, "too_close_to_tell": 4}, "on_each_pair's_order": {"agree": 0, "disagree": 0, "too_close_to_tell": 6}, "mean_difference": 0.0, "mean_absolute_difference_as_percent_of_the_mean_size": null, "mean_absolute_difference_in_changes_between_members_as_percent_of_their_mean_size": null}, "RPBE against rev-vdW-DF2": {"on_each_member's_sign": {"agree": 0, "disagree": 0, "too_close_to_tell": 4}, "on_each_pair's_order": {"agree": 0, "disagree": 0, "too_close_to_tell": 6}, "mean_difference": 0.0, "mean_absolute_difference_as_percent_of_the_mean_size": null, "mean_absolute_difference_in_changes_between_members_as_percent_of_their_mean_size": null}}}]}